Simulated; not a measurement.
{"material": "Cmcm Fe₃Al₂Si₄(010) on R-3c InBO₃(10-14)", "family": "metals on semiconductors and insulators", "design": {"substrate": "InBO3", "film": "Fe3Al2Si4", "fit": 1}, "method": "One abrupt interface between two stoichiometric slabs in vacuum, at 0 K, with the film strained to the substrate. Indices are on the axes of each space group's standard setting. Each crystal was relaxed beforehand in r²SCAN+rVV10 in VASP. The learned potential PET-MAD ranked its faces and endings, and with D3 chose the arrangement, and but for magnetic metals and some other magnets set the film's thinning and inner displacements and each slab's far face, which DFT holds as they are. r²SCAN+rVV10 in our DFT code (PAW, 480 eV, dipole correction) relaxed up to 6 Å on each side of the interface, and the same atoms of each slab alone, for up to three pairs of endings. The values are those of the pair with the highest work of separation less the cost of its two cuts, which is the potential's less what the bare slabs gain in DFT. Band edges are those of the unstrained bulk crystals in HSE06, plus any spin–orbit shift from r²SCAN in VASP, lined up by the atoms' potentials in each slab's middle, and followed to the interface along any field there.", "check_against_measurements": {"summary": "The barriers were compared with published measurements on 249 pairs, whatever face was measured and with a pair's two barriers related by its measured gap, and were 0.45 eV off for electrons and 0.53 for holes (root mean square), with the largest misses on wide gaps. Their differences between two substrates under one metal beat predicting none, though for electrons only narrowly without the gaps of over 5 eV, but those between two metals on one substrate didn't: they were 0.44 eV off against 0.38, though 70% of those measured at 0.2 eV or more had the right sign. The works were compared with those of 62 pairs, mostly from liquid drops on ceramics or glass and then raised by 28% (the median by which the solid metals' calculated surface energies exceed their liquids' measured surface tensions), and were 0.76 J/m² too high on average, most of all on nitrides, SiC and diamond, and their differences were worse than predicting none (1.04 against 0.54 J/m²). The dipole is unchecked. Where two metals' barriers were calculated to differ by 0.65 eV or more, the measured difference was typically a third of that, so a ranking of metals is the calculation's, and may not hold in real contacts. The 25 electron barriers that were calculated at 0.6 eV or less, with 1.5 eV or more for holes, were 0.5 eV too low on average. About a fifth of the library was added after this comparison: most of its magnets, ordered alloys and semimetals, every crystal of over 24 atoms, and those with Pr, Nd or a noble gas. Eleven electron barriers with those metals, seven of them Cr's, were then 0.77 eV off, or 0.43 without Cr on BN, which was 2.2 eV too low. Three more were stopped unfinished.", "properties": {"electron barrier": {"bar": "missed, with an error in a change of substrate of 0.63 eV, against a bar of 0.40 and 1.31 for predicting no change", "least_change_taken_as_resolved": "0.65 eV"}, "hole barrier": {"bar": "missed, with an error in a change of substrate of 0.80 eV, against a bar of 0.40 and 1.71 for predicting no change", "least_change_taken_as_resolved": "0.8 eV"}}, "failed": {"a barrier's change between two metals on one substrate": "an error of 0.44 eV, against a bar of 0.40 and 0.38 for predicting no change", "work of separation": "an error in a change of 1.04 J/m², against a bar of 0.45 and 0.54 for predicting no change"}}, "known_limit": "Against measurements of liquid metals on crystals with a gap, this method's works of separation did worse than predicting no change. They are those of ideal, clean faces, and can be many times the measured ones, above all on diamond, SiC and nitrides. Our DFT code often warns that a k-mesh, which is shifted off Γ, lacks the crystal's symmetry. For 107 bulk crystals with that warning, the HSE06 gaps were within 0.1 eV of VASP's. Its effect on the slabs is untested.", "warnings": ["Nothing tests how far the two crystals would react in time, or whether this interface could be grown. Other faces, endings or oxygen contents can give very different values."], "substrate": {"formula": "InBO3", "space_group": "R-3c", "lattice_lengths_A": [4.84, 4.84, 15.442], "face": "(10-14)", "cells_in_the_ending": 1, "outer_planes_before_relaxing": "O₂, In₂B₂O₂ at 0.8 Å, O₂ at 1.6 Å, O₂ at 2.8 Å", "on_the_relaxed_bare_face": "each element's outermost atom lies at a depth of 0.0 Å for O, 0.7 Å for B and 0.9 Å for In", "hse06_gap_eV": 4.76, "r2scan_rvv10_gap_without_spin_orbit_coupling_eV": 3.6, "spin_orbit_coupling_included": true, "bare_ionisation_energy_eV": 8.5, "bare_electron_affinity_eV": 3.74}, "film": {"formula": "Fe3Al2Si4", "space_group": "Cmcm", "lattice_lengths_A": [3.621, 12.104, 9.961], "face": "(010)", "cells_in_the_ending": 1, "outer_planes_before_relaxing": "Al₂Si, Fe₃ at 1.2 Å, Si₂ at 1.6 Å, Si₂ at 2.5 Å", "on_the_relaxed_bare_face": "each element's outermost atom lies at a depth of 0.0 Å for Si, 0.3 Å for Al and 1.2 Å for Fe", "note": "The lattice lengths are the unstrained crystal's, and the bare levels the strained film's.", "bare_work_function_eV": 4.08}, "fit": "2 cells of Fe₃Al₂Si₄(010) on 2 of InBO₃(10-14), with [100] along [20-2-1], in 73.5 Å² and 212 atoms; the film is strained by +4.9% and −2.8% in the plane and −1.1% along its normal", "values": {"electron_barrier_eV": 1.32, "hole_barrier_eV": 3.44, "work_of_separation_J_per_m2": 1.8, "shortest_distance_across_A": 1.8, "interface_dipole_eV": -0.98}, "standard_errors": {}, "definitions": {"electron_barrier_eV": "The substrate's conduction edge less the Fermi level.", "hole_barrier_eV": "The Fermi level less the substrate's valence edge.", "work_of_separation_J_per_m2": "The energy to part the interface into two relaxed slabs, with the film still strained.", "shortest_distance_across_A": "The shortest distance between an atom of the substrate and one of the film.", "interface_dipole_eV": "How far joining raises the film's levels against the substrate's, from where a common vacuum level puts them."}, "search": ["the learned potential PET-MAD, with D3's dispersion, relaxed 30 placings of 3 pairs of endings, and has a work of separation of 2.01 J/m² for this one", "InBO₃ ends, before relaxing and in one cell of its face, in O₂, In₂B₂O₂ at 0.8 Å, O₂ at 1.6 Å, O₂ at 2.8 Å", "Fe₃Al₂Si₄ ends, before relaxing and in one cell of its face, in Al₂Si, Fe₃ at 1.2 Å, Si₂ at 1.6 Å, Si₂ at 2.5 Å"], "other_endings": ["in the same DFT with Fe₃Al₂Si₄ ending in Al₂, Fe₃ at 1.1 Å, Si₂ at 1.5 Å, Si₂ at 2.3 Å, which ranks 0.09 J/m² behind: electron barrier 1.05 eV, hole barrier 3.71 eV, dipole −0.84 eV and work of separation 1.86 J/m², with a bare work function of 3.95 eV for Fe₃Al₂Si₄ and Al–O nearest across (its joined cell's furthest atom, of In, moved 0.93 Å)", "in the same DFT with Fe₃Al₂Si₄ ending in Si, Al₂Si at 1.2 Å, Fe₃ at 2.4 Å, Si₂ at 2.7 Å, which ranks 0.49 J/m² behind: electron barrier 1.60 eV, hole barrier 3.16 eV, dipole −0.12 eV and work of separation 1.41 J/m², with a bare work function of 5.22 eV for Fe₃Al₂Si₄ and Al–O nearest across (its joined cell's furthest atom, of O, moved 1.44 Å; less sure, for a rearranged joined cell)"], "bonding": "shortest distance across 1.80 Å (Al–O, the film's atom first); contacts within 1.17 times their covalent radii and 0.7 Å of both atoms' shortest: Al–O 5.4 per nm² at 1.80–1.84 Å, Fe–O 1.4 per nm² at 2.17 Å, Si–In 2.7 per nm² at 2.55–2.57 Å", "structure": {"cell_A": [[0.0, 7.598, 0.0], [-9.679, 0.0, 0.0], [0.0, 0.0, 44.8]], "symbols": "O O In In B B O O O O O O In In B B O O O O O O In In B B O O O O O O In In B B O O O O O O In In B B O O O O O O In In B B O O O O O O In In B B O O O O O O In In B B O O O O O O In In B B O O O O O O In In B B O O O O O O In In B B O O O O O O In In B B O O O O O O In In B B O O O O O O In In B B O O O O Si Al Al Fe Fe Fe Si Si Si Si Si Si Fe Fe Fe Al Al Si Si Al Al Fe Fe Fe Si Si Si Si Si Si Fe Fe Fe Al Al Si Si Al Al Fe Fe Fe Si Si Si Si Si Si Fe Fe Fe Al Al Si Si Al Al Fe Fe Fe Si Si Si Si Si Si Fe Fe Fe Al Al Si", "substrate_atoms": 140, "positions_from_the_learned_potential_A": [[-3.19, 5.25, 6.94], [-1.65, 1.44, 6.94], [-4.9, 0.48, 7.82], [-4.79, 4.28, 7.82], [-2.36, 2.33, 7.66], [-2.48, 6.13, 7.66], [-3.76, 2.35, 7.63], [-1.09, 6.15, 7.63], [-1.72, 3.27, 8.5], [-3.13, 7.07, 8.5], [-0.7, 0.77, 9.84], [-4.15, 4.57, 9.84], [-2.4, 3.56, 10.57], [-2.44, 7.36, 10.57], [-4.84, 5.47, 10.61], [-4.84, 1.67, 10.61], [-1.38, 5.47, 10.57], [-3.46, 1.68, 10.57], [-4.16, 6.36, 11.4], [-0.68, 2.56, 11.4], [-3.11, 3.89, 12.62], [-1.73, 0.09, 12.62], [-4.84, 6.66, 13.42], [-4.84, 2.86, 13.42], [-2.42, 0.96, 13.42], [-2.42, 4.76, 13.42], [-3.8, 0.96, 13.42], [-1.04, 4.76, 13.42], [-1.73, 1.84, 14.23], [-3.11, 5.64, 14.23], [-0.69, 6.97, 15.46], [-4.15, 3.17, 15.46], [-2.42, 2.15, 16.26], [-2.42, 5.95, 16.26], [-4.84, 4.05, 16.26], [-4.84, 0.25, 16.26], [-1.38, 4.05, 16.26], [-3.46, 0.25, 16.26], [-4.15, 4.93, 17.07], [-0.69, 1.13, 17.07], [-3.11, 2.45, 18.3], [-1.73, 6.25, 18.3], [-4.84, 5.23, 19.1], [-4.84, 1.43, 19.1], [-2.42, 7.13, 19.1], [-2.42, 3.33, 19.1], [-3.8, 7.13, 19.1], [-1.04, 3.33, 19.1], [-1.73, 0.41, 19.91], [-3.11, 4.21, 19.91], [-0.68, 5.53, 21.16], [-4.17, 1.76, 21.16], [-2.39, 0.72, 21.88], [-2.44, 4.51, 21.88], [-4.87, 2.62, 21.96], [-4.83, 6.42, 21.94], [-1.37, 2.65, 21.91], [-3.46, 6.43, 21.89], [-4.18, 3.51, 22.78], [-0.72, 7.21, 22.85], [-3.08, 1.08, 23.86], [-1.8, 4.71, 23.96], [-0.12, 3.78, 24.86], [-4.8, 0.12, 24.7], [-2.48, 5.66, 24.65], [-2.28, 1.82, 24.66], [-3.82, 5.79, 24.52], [-0.92, 1.85, 24.46], [-1.79, 6.47, 25.54], [-2.74, 2.52, 25.72], [-8.03, 5.25, 6.94], [-6.49, 1.44, 6.94], [-0.06, 0.48, 7.82], [-9.63, 4.28, 7.82], [-7.2, 2.33, 7.66], [-7.32, 6.13, 7.66], [-8.6, 2.35, 7.63], [-5.92, 6.15, 7.63], [-6.55, 3.27, 8.5], [-7.97, 7.07, 8.5], [-5.54, 0.77, 9.84], [-8.98, 4.57, 9.84], [-7.24, 3.56, 10.57], [-7.28, 7.36, 10.57], [-0.0, 5.47, 10.61], [-9.68, 1.67, 10.61], [-6.22, 5.47, 10.57], [-8.3, 1.68, 10.57], [-9.0, 6.36, 11.4], [-5.52, 2.56, 11.4], [-7.95, 3.89, 12.62], [-6.57, 0.09, 12.62], [-9.68, 6.66, 13.42], [-9.68, 2.86, 13.42], [-7.26, 0.96, 13.42], [-7.26, 4.76, 13.42], [-8.64, 0.96, 13.42], [-5.88, 4.76, 13.42], [-6.57, 1.84, 14.23], [-7.95, 5.64, 14.23], [-5.53, 6.97, 15.46], [-8.99, 3.17, 15.46], [-7.26, 2.15, 16.26], [-7.26, 5.95, 16.26], [-9.68, 4.05, 16.26], [-9.68, 0.25, 16.26], [-6.22, 4.05, 16.26], [-8.3, 0.25, 16.26], [-8.99, 4.93, 17.07], [-5.53, 1.13, 17.07], [-7.95, 2.45, 18.3], [-6.57, 6.25, 18.3], [-9.68, 5.23, 19.1], [-9.68, 1.43, 19.1], [-7.26, 7.13, 19.1], [-7.26, 3.33, 19.1], [-8.64, 7.13, 19.1], [-5.88, 3.33, 19.1], [-6.57, 0.41, 19.91], [-7.95, 4.21, 19.91], [-5.54, 5.52, 21.18], [-8.99, 1.72, 21.21], [-7.26, 0.69, 21.92], [-7.28, 4.52, 21.94], [-9.67, 2.62, 21.99], [-0.01, 6.38, 22.01], [-6.24, 2.63, 21.97], [-8.31, 6.39, 22.04], [-8.98, 3.49, 22.83], [-5.51, 7.31, 22.75], [-7.83, 0.78, 24.09], [-6.65, 4.97, 24.12], [-4.87, 3.89, 24.75], [-0.0, 0.03, 24.87], [-7.33, 5.52, 25.13], [-7.25, 1.82, 24.76], [-8.75, 5.64, 25.14], [-5.92, 2.01, 24.66], [-6.88, 6.02, 26.33], [-8.04, 2.63, 25.57], [-0.25, 4.16, 37.86], [-6.42, 6.06, 37.68], [-3.76, 6.06, 37.69], [-5.09, 4.16, 36.7], [-1.45, 6.05, 36.68], [-8.74, 6.06, 36.67], [-2.77, 4.15, 36.4], [-7.42, 4.16, 36.4], [-0.26, 0.36, 35.54], [-5.1, 6.06, 35.37], [-2.57, 6.05, 34.67], [-7.62, 6.06, 34.66], [-3.88, 4.15, 34.32], [-6.3, 4.16, 34.31], [-0.26, 6.06, 34.28], [-8.56, 4.16, 33.24], [-1.63, 4.16, 33.24], [-5.09, 6.06, 33.04], [-0.25, 6.06, 31.98], [-6.47, 0.35, 31.83], [-3.73, 0.36, 31.83], [-5.11, 6.06, 30.78], [-1.42, 0.36, 30.74], [-8.72, 0.35, 30.72], [-2.73, 6.07, 30.42], [-7.41, 6.06, 30.37], [-0.22, 6.06, 29.6], [-5.15, 4.16, 29.55], [-2.56, 4.17, 28.73], [-7.63, 4.12, 28.69], [-3.89, 6.06, 28.48], [-6.28, 6.02, 28.35], [-0.21, 0.37, 28.22], [-8.57, 6.02, 27.17], [-1.72, 6.1, 27.28], [-4.64, 0.38, 27.25], [-0.25, 0.36, 37.86], [-6.42, 2.26, 37.68], [-3.76, 2.26, 37.69], [-5.09, 0.36, 36.7], [-1.45, 2.25, 36.68], [-8.74, 2.26, 36.67], [-2.77, 0.35, 36.4], [-7.42, 0.36, 36.4], [-0.26, 4.16, 35.54], [-5.1, 2.26, 35.37], [-2.57, 2.26, 34.67], [-7.62, 2.26, 34.66], [-3.88, 0.36, 34.32], [-6.3, 0.36, 34.31], [-0.26, 2.26, 34.28], [-8.56, 0.36, 33.24], [-1.63, 0.36, 33.24], [-5.09, 2.26, 33.04], [-0.25, 2.26, 31.98], [-6.47, 4.16, 31.83], [-3.73, 4.17, 31.83], [-5.09, 2.25, 30.83], [-1.43, 4.17, 30.75], [-8.73, 4.16, 30.73], [-2.73, 2.26, 30.46], [-7.42, 2.25, 30.41], [-0.24, 2.26, 29.61], [-5.16, 0.34, 29.52], [-2.53, 0.39, 28.71], [-7.61, 0.38, 28.66], [-3.93, 2.25, 28.55], [-6.23, 2.25, 28.47], [-0.26, 4.16, 28.26], [-8.52, 2.28, 27.26], [-1.78, 2.34, 27.24], [-4.72, 4.11, 27.28]], "relaxed_positions_A": [[-3.19, 5.25, 6.94], [-1.65, 1.44, 6.94], [-4.9, 0.48, 7.82], [-4.79, 4.28, 7.82], [-2.36, 2.33, 7.66], [-2.48, 6.13, 7.66], [-3.76, 2.35, 7.63], [-1.09, 6.15, 7.63], [-1.72, 3.27, 8.5], [-3.13, 7.07, 8.5], [-0.7, 0.77, 9.84], [-4.15, 4.57, 9.84], [-2.4, 3.56, 10.57], [-2.44, 7.36, 10.57], [-4.84, 5.47, 10.61], [-4.84, 1.67, 10.61], [-1.38, 5.47, 10.57], [-3.46, 1.68, 10.57], [-4.16, 6.36, 11.4], [-0.68, 2.56, 11.4], [-3.11, 3.89, 12.62], [-1.73, 0.09, 12.62], [-4.84, 6.66, 13.42], [-4.84, 2.86, 13.42], [-2.42, 0.96, 13.42], [-2.42, 4.76, 13.42], [-3.8, 0.96, 13.42], [-1.04, 4.76, 13.42], [-1.73, 1.84, 14.23], [-3.11, 5.64, 14.23], [-0.69, 6.97, 15.46], [-4.15, 3.17, 15.46], [-2.42, 2.15, 16.26], [-2.42, 5.95, 16.26], [-4.84, 4.05, 16.26], [-4.84, 0.25, 16.26], [-1.38, 4.05, 16.26], [-3.46, 0.25, 16.26], [-4.15, 4.93, 17.07], [-0.69, 1.13, 17.07], [-3.11, 2.45, 18.3], [-1.73, 6.25, 18.3], [-4.84, 5.23, 19.1], [-4.84, 1.43, 19.1], [-2.42, 7.13, 19.1], [-2.42, 3.33, 19.1], [-3.8, 7.13, 19.1], [-1.04, 3.33, 19.1], [-1.73, 0.41, 19.91], [-3.11, 4.21, 19.91], [-0.69, 5.53, 21.15], [-4.15, 1.76, 21.13], [-2.38, 0.71, 21.9], [-2.44, 4.5, 21.91], [-4.86, 2.62, 21.93], [-4.83, 6.42, 21.91], [-1.37, 2.64, 21.88], [-3.46, 6.43, 21.83], [-4.19, 3.5, 22.76], [-0.72, 7.2, 22.85], [-3.09, 1.06, 23.85], [-1.8, 4.67, 23.97], [-0.13, 3.77, 24.95], [-4.81, 0.1, 24.7], [-2.49, 5.65, 24.63], [-2.27, 1.79, 24.66], [-3.82, 5.79, 24.44], [-0.91, 1.84, 24.43], [-1.82, 6.45, 25.54], [-2.72, 2.43, 25.75], [-8.03, 5.25, 6.94], [-6.49, 1.44, 6.94], [-0.06, 0.48, 7.82], [-9.63, 4.28, 7.82], [-7.2, 2.33, 7.66], [-7.32, 6.13, 7.66], [-8.6, 2.35, 7.63], [-5.92, 6.15, 7.63], [-6.55, 3.27, 8.5], [-7.97, 7.07, 8.5], [-5.54, 0.77, 9.84], [-8.98, 4.57, 9.84], [-7.24, 3.56, 10.57], [-7.28, 7.36, 10.57], [-0.0, 5.47, 10.61], [-9.68, 1.67, 10.61], [-6.22, 5.47, 10.57], [-8.3, 1.68, 10.57], [-9.0, 6.36, 11.4], [-5.52, 2.56, 11.4], [-7.95, 3.89, 12.62], [-6.57, 0.09, 12.62], [-9.68, 6.66, 13.42], [-9.68, 2.86, 13.42], [-7.26, 0.96, 13.42], [-7.26, 4.76, 13.42], [-8.64, 0.96, 13.42], [-5.88, 4.76, 13.42], [-6.57, 1.84, 14.23], [-7.95, 5.64, 14.23], [-5.53, 6.97, 15.46], [-8.99, 3.17, 15.46], [-7.26, 2.15, 16.26], [-7.26, 5.95, 16.26], [-9.68, 4.05, 16.26], [-9.68, 0.25, 16.26], [-6.22, 4.05, 16.26], [-8.3, 0.25, 16.26], [-8.99, 4.93, 17.07], [-5.53, 1.13, 17.07], [-7.95, 2.45, 18.3], [-6.57, 6.25, 18.3], [-9.68, 5.23, 19.1], [-9.68, 1.43, 19.1], [-7.26, 7.13, 19.1], [-7.26, 3.33, 19.1], [-8.64, 7.13, 19.1], [-5.88, 3.33, 19.1], [-6.57, 0.41, 19.91], [-7.95, 4.21, 19.91], [-5.55, 5.52, 21.15], [-8.99, 1.72, 21.18], [-7.27, 0.69, 21.94], [-7.29, 4.52, 21.98], [-9.67, 2.62, 21.98], [-0.02, 6.38, 22.0], [-6.24, 2.62, 21.91], [-8.32, 6.4, 21.97], [-8.98, 3.46, 22.84], [-5.5, 7.32, 22.71], [-7.86, 0.77, 24.08], [-6.62, 4.96, 24.08], [-4.88, 3.88, 24.76], [-0.0, 0.0, 24.94], [-7.4, 5.51, 25.04], [-7.26, 1.82, 24.74], [-8.77, 5.63, 24.85], [-5.93, 2.01, 24.58], [-7.02, 5.94, 26.3], [-8.01, 2.6, 25.6], [-0.23, 4.15, 37.95], [-6.41, 6.05, 37.77], [-3.75, 6.05, 37.78], [-5.08, 4.15, 36.79], [-1.43, 6.04, 36.77], [-8.72, 6.05, 36.76], [-2.75, 4.15, 36.49], [-7.4, 4.15, 36.49], [-0.24, 0.35, 35.64], [-5.08, 6.05, 35.46], [-2.55, 6.05, 34.76], [-7.6, 6.05, 34.76], [-3.87, 4.15, 34.41], [-6.29, 4.15, 34.4], [-0.24, 6.05, 34.37], [-8.54, 4.15, 33.33], [-1.61, 4.15, 33.33], [-5.07, 6.05, 33.13], [-0.23, 6.05, 32.07], [-6.44, 0.33, 31.9], [-3.71, 0.35, 31.89], [-5.1, 6.05, 30.83], [-1.42, 0.35, 30.81], [-8.69, 0.34, 30.78], [-2.73, 6.05, 30.47], [-7.39, 6.05, 30.4], [-0.22, 6.05, 29.7], [-5.13, 4.17, 29.52], [-2.55, 4.16, 28.78], [-7.61, 4.11, 28.76], [-3.85, 6.05, 28.51], [-6.27, 6.02, 28.33], [-0.21, 0.36, 28.26], [-8.57, 6.02, 27.3], [-1.71, 6.1, 27.3], [-4.64, 0.29, 27.25], [-0.23, 0.35, 37.95], [-6.41, 2.25, 37.77], [-3.75, 2.25, 37.78], [-5.08, 0.35, 36.79], [-1.43, 2.24, 36.77], [-8.72, 2.26, 36.76], [-2.75, 0.35, 36.49], [-7.4, 0.35, 36.49], [-0.24, 4.15, 35.64], [-5.08, 2.25, 35.46], [-2.55, 2.25, 34.76], [-7.6, 2.25, 34.76], [-3.87, 0.35, 34.41], [-6.29, 0.35, 34.4], [-0.24, 2.25, 34.37], [-8.54, 0.35, 33.33], [-1.61, 0.35, 33.33], [-5.07, 2.25, 33.13], [-0.24, 2.25, 32.06], [-6.44, 4.16, 31.9], [-3.71, 4.15, 31.89], [-5.07, 2.25, 30.87], [-1.43, 4.15, 30.82], [-8.7, 4.16, 30.79], [-2.71, 2.25, 30.51], [-7.42, 2.24, 30.49], [-0.22, 2.25, 29.69], [-5.12, 0.31, 29.52], [-2.54, 0.38, 28.76], [-7.59, 0.36, 28.72], [-3.93, 2.25, 28.62], [-6.24, 2.23, 28.57], [-0.25, 4.13, 28.28], [-8.49, 2.28, 27.31], [-1.79, 2.31, 27.28], [-4.58, 4.19, 27.27]], "largest_force_eV_per_A": 0.051}, "run_times": ["structure search with the learned potential PET-MAD and D3 (212 atoms): 708 s on 16 vCPUs (Intel Xeon).", "r²SCAN+rVV10 potentials and edges of a bulk crystal in our DFT code (10 atoms): 7 s on 16 vCPUs (Intel Xeon).", "HSE06 band edges of a bulk crystal in our DFT code (10 atoms): 9 s on 16 vCPUs (Intel Xeon).", "r²SCAN+rVV10 relaxation of a slab in our DFT code, 7 runs (72 to 212 atoms): 41 to 1,425 s each on 16 vCPUs (AMD EPYC, Intel Xeon).", "r²SCAN+rVV10 single point of a slab in our DFT code, 7 runs (72 to 212 atoms): 58 to 699 s each on 16 vCPUs (Intel Xeon)."]}